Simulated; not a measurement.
{"formula": "Ti3VIr2", "space_group": "P-3m1", "property": "Bader charges", "method": {"name": "r²SCAN, with Bader's analysis of the density", "program": "our DFT code", "known_error": "In our tests on over 100 crystals, our DFT code's and VASP's mean charges of an element differed by 0.01 e in the median, and by about 0.3 e at most, in perchlorates, where our DFT code's match a calculation with all the electrons."}, "notes": ["A Bader charge is not an oxidation state: in a salt it's usually smaller, and in an alloy it also counts how the atoms share the space.", "Our own script averages the atoms' charges, and gives any maximum of the density on a bond between two like atoms of a non-metal or metalloid to those atoms.", "Electrons between the atoms, as in an electride, count as an atom's unless the density has a maximum there.", "The values leave out spin–orbit coupling.", "The remaining notes are on the crystal's structure and ground state.", "r²SCAN can give a metal moments that are too large, or that the real one lacks, and can choose the wrong order."], "structure": {"cell": {"a": 4.384, "c": 5.315}, "sites": [["Ti", "1a", 0, 0, 0], ["Ti", "2d", "1/3", "2/3", 0.3365], ["V", "1b", 0, 0, 0.5], ["Ir", "2d", "1/3", "2/3", 0.8302]], "relaxed_in": "r²SCAN", "starting_structure": "a guess, made by putting other elements into another crystal's structure, and relaxing or resizing it with learned potentials"}, "values": {"mean_charges_e": {"Ti": 1.37, "V": 0.31, "Ir": -2.21}, "mean_basin_volumes_Å3": {"Ti": 9.5, "V": 12.9, "Ir": 23.6}}, "ground_state": {"method": "r²SCAN", "program": "our DFT code", "energy_above_hull_meV_per_atom": 0, "magnetic_order": "ferromagnetic"}, "run_times": {"this_property": ["Our DFT code, r²SCAN single point with Bader charges (6 atoms, 1,152 k-points, spin-polarised): 79 s on 4 vCPUs (AMD EPYC)."]}}